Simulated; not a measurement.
{"formula": "Fr4Sr3F10", "space_group": "I4/mmm", "property": "Bader charges", "method": {"name": "r²SCAN, with Bader's analysis of the density", "program": "our DFT code", "known_error": "In our tests on over 100 crystals, our DFT code's and VASP's mean charges of an element differed by 0.01 e in the median, and by about 0.3 e at most, in perchlorates, where our DFT code's match a calculation with all the electrons."}, "notes": ["A Bader charge is not an oxidation state: in a salt it's usually smaller, and in an alloy it also counts how the atoms share the space.", "Our own script averages the atoms' charges, and gives any maximum of the density on a bond between two like atoms of a non-metal or metalloid to those atoms.", "The values leave out spin–orbit coupling.", "The remaining notes are on the crystal's structure and ground state.", "Nearly all the compounds of Fr from which the hull is built are copies of like elements' compounds, so a missing competing phase is likelier than usual.", "The gap of a halide in r²SCAN is typically 25 to 35% too narrow, by our tests.", "With spin–orbit coupling a gap in r²SCAN is usually too narrow, so it needn't be nearer the real one than the gap without."], "structure": {"cell": {"a": 4.779, "c": 34.382}, "sites": [["Fr", "4e", 0, 0, 0.2953], ["Fr", "4e", 0, 0, 0.4307], ["Sr", "2a", 0, 0, 0], ["Sr", "4e", 0, 0, 0.1397], ["F", "4c", 0, 0.5, 0], ["F", "4e", 0, 0, 0.0697], ["F", "4e", 0, 0, 0.2092], ["F", "8g", 0, 0.5, 0.1388]], "relaxed_in": "r²SCAN", "starting_structure": "a guess, made by putting other elements into another crystal's structure, with its cell estimated from like compounds, by learned potentials and a fit to DFT's volumes"}, "values": {"mean_charges_e": {"Fr": 0.92, "Sr": 1.69, "F": -0.88}, "mean_basin_volumes_Å3": {"Fr": 40.7, "Sr": 16.4, "F": 17.9}}, "ground_state": {"method": "r²SCAN", "program": "our DFT code", "energy_above_hull_meV_per_atom": 5, "magnetic_order": "none"}, "run_times": {"this_property": ["Our DFT code, r²SCAN single point with Bader charges (17 atoms, 128 k-points): 63 s on 4 vCPUs (Intel Xeon)."]}}